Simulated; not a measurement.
{"formula": "YRhSn3", "space_group": "I4mm", "property": "plasma frequency and Fermi velocity", "method": {"name": "r²SCAN", "program": "The DFT code and BoltzTraP2 26.3.1", "known_error": "In our tests on 28 metals, its plasma frequencies missed the measured ones by 13% in the median and were mostly too high, most of all in the magnets Fe and FeSn, at 1.7 and 2.6 times the measured."}, "notes": ["BoltzTraP2 interpolated the bands from 399 irreducible k-points. The sums over the Fermi surface are at 300 K, without spin–orbit coupling. The plasma frequency is Drude's, unscreened. All electrons are taken to have one mean free path λ, which isn't calculated. Correlations that make electrons heavier are left out."], "structure": {"cell": {"a": 4.714, "c": 10.949}, "sites": [["Y", "2a", 0, 0, 0], ["Rh", "2a", 0, 0, 0.3242], ["Sn", "2a", 0, 0, 0.5529], ["Sn", "4b", 0, 0.5, 0.23]], "relaxed_in": "r²SCAN", "starting_structure": "a guess, made by putting other elements into a structure that a learned potential had relaxed, and scaling its cell"}, "values": {"plasma_frequency_eV": 3.43, "rms_fermi_velocity_1e5_m_per_s": 5.96, "resistivity_times_mean_free_path_1e-16_ohm_m2": 26.1, "lowest_plasma_frequency_eV": 3.41, "highest_plasma_frequency_eV": 3.44, "resistivity_times_mean_free_path_along_best_axis_1e-16_ohm_m2": 23.5, "resistivity_times_mean_free_path_along_worst_axis_1e-16_ohm_m2": 27.6}, "ground_state": {"method": "r²SCAN", "program": "dft", "energy_above_hull_meV_per_atom": 171, "magnetic_order": "none"}, "notes_on_the_results": {"notes": ["The plasma frequency is 3.44 eV in the ab plane and 3.41 along c, with a root mean square of 3.43. On their own k-mesh, these sums have 0.31 states per eV and atom at the Fermi level.", "The resistivity times λ is 27.6 × 10⁻¹⁶ Ω m² in the ab plane and 23.5 along c, with a harmonic mean of 26.1."]}, "run_times": {"this_property": ["r²SCAN single point with band energies, 4 runs (5 atoms, 400 k-points): from 9 s (bands at 66 k-points) to 20 s (bands at 320 k-points) on 4 vCPUs (AMD EPYC), summing to 61 s.", "r²SCAN single point with band energies (5 atoms, 400 k-points, bands at 399 k-points): 10 s on 16 vCPUs (Intel Xeon).", "BoltzTraP2, band interpolation and Boltzmann transport, 3 runs (5 atoms, 3 bands): from 7 s (66 irreducible k-points) to 8 s (153 irreducible k-points) on 4 vCPUs, summing to 22 s.", "Together these used 8.2 vCPU-minutes."]}}